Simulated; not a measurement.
{"reaction": "TaBr4F + HF → TaBr3F2 + HBr", "what": "Protolysis in the gas: the F of HF takes the place of Br on Ta, and that leaves with its H.", "about": "One reaction of two uncharged molecules in the gas. The first is a precursor for atomic layer or chemical vapour deposition, a fragment of one or the product of its earlier exchanges, and the other a co-reactant, etchant, by-product or radical that it may meet. Such reactions run where doses overlap, and are only analogues of those on a surface. The reaction was listed by rule, so the same pair may react faster in another way, and its molecules may never have been made. Each is taken as a monomer, though some, such as BH3 and many of Al's, dimerise. Formulas show which atoms are joined, and no multiple bonds.", "method": {"program": "PySCF 2.15.1, in Gaussian basis sets with density fitting. Elements beyond Kr have scalar-relativistic core potentials, and lighter ones no relativity.", "search": "The learned potential OrbMol-v2 searched each molecule's shapes, conformers and spins. It sought the path from random guesses with the bonds half made, and by drawing the free molecules together, and followed each saddle down on both sides. Isomers of one complex are taken to interconvert freely.", "structures": "The lowest few forms of each molecule and the lowest path's saddles were relaxed in ωB97X-D3(BJ), in def2-TZVP with def2-SVP on C and H. So were that path's intermediates, and the reactants' complex and the deepest one where the potential binds them by over 34 kJ/mol, in one whole spin. That functional also gave the harmonic vibrations (by finite differences), the dipoles, the Mayer bond orders and the Hirshfeld charges, whose free atoms are spherical, spin-restricted Hartree–Fock ones.", "energies": "Single points on those structures in def2-TZVPD, with no counterpoise correction. ωB97M-V is the main method, and each molecule has the spin that is lowest in it. Open shells are unrestricted, and so is a singlet saddle, pair's complex or molecule with a partly filled d shell, where ωB97X-D3(BJ) finds that lower. Those states were tested for stability only in that functional, from which the others start. The d⁰ molecules of Cr, Ru and Os were tested too, unless a doubt says otherwise, but are taken as open shells only where all four functionals prefer that by 8 kJ/mol or more, since exact exchange favours it. Other singlet molecules are restricted and untested. r²SCAN has no exact exchange, and usually puts barriers too low. Spin–orbit coupling is left out, but for the levels of free O, OH and halogen atoms, which are from separate first-order PBE0 runs in our DFT code.", "CCSD(T)": "On restricted Hartree–Fock orbitals with a frozen core, in def2-TZVPP, plus MP2's change on going to def2-QZVPP. It isn't extrapolated to a complete basis. Transition metals' outer s and p shells, and the d shells of Ga to Br and In to I, are correlated in these valence bases with no counterpoise correction, which overbinds their saddles and complexes (by up to 26 kJ/mol, or 39%, in a few tests in MP2).", "thermal_terms": "Ideal gases at 1 bar, of rigid rotors with unscaled harmonic vibrations, each in one conformer. The entropy of modes under about 100 cm⁻¹ is damped by Grimme's formula. All the methods share these terms.", "rates": "Transition-state theory from the free reactants over each saddle, with Eckart's tunnelling. That is in series with their meeting, as hard spheres 5 Å across, and with the products' parting, by detailed balance with such a meeting (or for a single product, with its falling apart at kT/h). They're forward rates, in the limit of high pressure, with any complex in a steady state. An error of 10 kJ/mol changes one eightfold at 300 °C. The shared entropies' error can be tenfold too, and isn't in the spread."}, "known_errors": ["Against measurements on small molecules, ωB97M-V missed three of our five marks. Its reaction enthalpies are off by 7 kJ/mol on average (8%) in 27 cases with no transition metal, which passed, and by 20 (24%) in 14 with one, which missed. Its 16 rates of abstraction are off threefold on average, which passed. Its 12 other rates are off twentyfold, and their changes between like cases by 106%, which missed. The worst are its only two of transition metals: Ti(NMe2)4 with NH3 is ten million times too slow, for no known reason, and Fe(CO)4 with H2, which changes spin, 20,000 times too fast. Its 20 activation energies are off by 7 kJ/mol (42%), which missed. In that order CCSD(T), which lacks that Ti case, is off by 6%, 16%, elevenfold, eightfold and 21%. Four more cases have no calculated rate. Nearly all the rates are of silanes and germanes, and none is of Mo, W, Ru, Rh or Ir, nor of an exchange between centres, a silylation, an addition to an oxo or a transfer of O.", "In 47 random cases with a rate, most of them small, a separate search from other random starts gave one over ten times higher in 1 (2%), by 300,000 times, and over ten times lower in 2.", "DFT refines only the potential's lowest saddle for a stage, unless that fails. "], "molecules": {"TaBr4F": {"spin": "singlet", "reacting_bonds": ["Ta–Br 2.41 Å, order 1.21"], "charges_e": ["Ta +0.56"], "dipole_D": 0.15, "symmetry_number": 3}, "HF": {"spin": "singlet", "reacting_bonds": ["H–F 0.93 Å, order 0.97"], "dipole_D": 1.9, "symmetry_number": 1}, "TaBr3F2": {"spin": "singlet", "reacting_bonds": ["Ta–F 1.87 Å, order 1.07"], "charges_e": ["Ta +0.65"], "dipole_D": 0.01, "symmetry_number": 6}, "HBr": {"spin": "singlet", "reacting_bonds": ["H–Br 1.42 Å, order 0.99"], "dipole_D": 0.95, "symmetry_number": 1}}, "reaction_enthalpy_at_298_K_kJ_mol": {"ωB97M-V": -47.4, "PW6B95-D3(BJ)": -35.8, "PBE0-D3(BJ)": -32.9, "r²SCAN-D4": -47.3, "CCSD(T)": -34.1, "range": "14.5 kJ/mol, 37% of their mean size", "signs": "agree"}, "of_which_zero_point_kJ_mol": -4.8, "reaction_entropy_at_298_K_J_mol_K": 1.2, "ωB97M-V_reaction_free_energy_at_1_bar_kJ_mol": {"100 °C": -48.1, "200 °C": -48.6, "300 °C": -49.1, "400 °C": -49.6}, "paths": [{"whole_spin": "singlet", "tries": 192, "path": "The lowest found. A lower one may exist.", "stages": [{"saddle_between": "the reactants' complex and the products' complex, by descents in DFT", "imaginary_mode_cm-1": "714i", "enthalpy_over_the_free_reactants_at_298_K_kJ_mol": {"ωB97M-V": -7.7, "PW6B95-D3(BJ)": -1.7, "PBE0-D3(BJ)": -5.0, "r²SCAN-D4": -19.6, "CCSD(T)": -2.7, "range": "17.9 kJ/mol, of values near zero", "signs": "too near zero to tell"}, "of_which_zero_point_kJ_mol": -5.0, "entropy_at_298_K_J_mol_K": -138.6, "parting": ["Ta–Br 2.75 Å, order 0.54", "H–F 1.24 Å, order 0.34"], "forming": ["Ta–F 2.07 Å, order 0.58", "H–Br 1.63 Å, order 0.59"], "charge_on_the_first_reactants_atoms_e": 0.03, "structure_Å": "Ta 0.00 0.00 0.00; Br -0.50 1.13 2.12; Br -0.04 -2.22 0.91; Br -2.72 -0.08 -0.41; Br 2.34 0.55 -0.01; F 0.01 -0.60 -1.77; F -0.72 1.72 -0.90; H -1.86 1.22 -0.87"}], "lowest_complexes_found": [{"what": "the reactants' complex", "enthalpy_over_the_free_reactants_at_298_K_kJ_mol": {"ωB97M-V": -29.0, "PW6B95-D3(BJ)": -25.3, "PBE0-D3(BJ)": -22.9, "r²SCAN-D4": -30.0, "range": "7.1 kJ/mol, 26% of their mean size", "signs": "agree"}, "entropy_at_298_K_J_mol_K": -120.0, "parting": ["Ta–Br 2.52 Å, order 0.96", "H–F 0.95 Å, order 0.88"], "forming": ["Ta–F 2.43 Å, order 0.23", "H–Br 2.42 Å, order 0.06"], "charge_on_the_first_reactants_atoms_e": -0.12}]}], "rates": {"°C": [100, 200, 300, 400], "log10_rate_constant_cm3_per_molecule_and_s": {"ωB97M-V": [-12.6, -12.6, -12.6, -12.6], "PW6B95-D3(BJ)": [-13.3, -13.2, -13.1, -13.0], "PBE0-D3(BJ)": [-13.0, -13.0, -12.9, -12.9], "r²SCAN-D4": [-10.9, -11.3, -11.6, -11.7], "CCSD(T)": [-13.2, -13.1, -13.1, -13.0], "range": [2.4, 1.9, 1.5, 1.3]}, "ωB97M-V_log10_chance_per_collision": [-3.3, -3.4, -3.4, -3.4], "ωB97M-V_limited_at_300_°C_by": "a saddle", "ωB97M-V_tunnelling_factor_at_the_highest_saddle": [1.0, 1.0, 1.0, 1.0]}, "run_times": ["search over shapes, conformers and spins, with the learned potential OrbMol-v2, 4 runs (2 to 6 atoms): 12 to 24 s each on 4 vCPUs (AMD EPYC, Intel Xeon).", "ωB97X-D3(BJ) relaxations and vibrations, and single points in four functionals, in PySCF, 2 runs (6 atoms): 1,375 to 2,129 s each on 8 vCPUs (AMD EPYC).", "ωB97X-D3(BJ) relaxations and vibrations, and single points in four functionals, in PySCF, 2 runs (2 atoms): 10 s each on 4 vCPUs (AMD EPYC).", "search for a reaction's path, with the learned potential OrbMol-v2, 2 runs (8 atoms): 138 to 226 s each on 16 vCPUs (AMD EPYC, Intel Xeon).", "ωB97X-D3(BJ) saddle search and vibrations, and single points in four functionals, in PySCF (8 atoms): 2,255 s on 16 vCPUs (AMD EPYC).", "ωB97X-D3(BJ) relaxation of a complex, its vibrations, and single points in four functionals, in PySCF (8 atoms): 1,795 s on 16 vCPUs (AMD EPYC).", "CCSD(T) in a triple-zeta basis, and MP2 in that and a quadruple-zeta one, in PySCF (8 atoms): 2,365 s on 32 vCPUs (AMD EPYC).", "CCSD(T) in a triple-zeta basis, and MP2 in that and a quadruple-zeta one, in PySCF, 2 runs (6 atoms): 1,457 to 1,662 s each on 16 vCPUs (AMD EPYC, Intel Xeon).", "CCSD(T) in a triple-zeta basis, and MP2 in that and a quadruple-zeta one, in PySCF, 2 runs (2 atoms): 4 to 6 s each on 4 vCPUs (AMD EPYC)."]}